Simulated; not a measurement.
{"subject": "Diffusion of Ag along the coincidence interface of Cu(111) with Ta-terminated trigonal Ta2N(0001)", "series": ["Solutes and the host's own atoms diffusing along the coincidence interface of Cu(111) with Ta-terminated trigonal Ta2N(0001), in which the moving element changes", "Diffusion of Ag along interfaces of Cu (fcc), in which the liner or cap changes"], "method": "Plane-wave PAW r²SCAN, at a cutoff of 510 eV, with no spin–orbit coupling, zero-point energy, tunnelling or entropy. The periodic cell has 435 sites and one defect, 15.8 Å from its images. Its size is fixed, as are the atoms at its second interface, 14.7 Å away through the Cu and 9.8 Å on the other side. The perfect crystal's cell has 108 sites, and meshes that are about as dense. A learned potential proposed the defect's forms and the hops between them, some of several atoms at once, from 4.5 Å into the Cu, where heights are negative, to 1.0 Å beyond the interface. The guest wasn't tried on the sites of the Ta2N or inside that, where it may lie lower. An optimiser of ours then relaxed on r²SCAN's forces the forms that might be lowest, and the forms and saddles of the lowest routes, aiming at 0.03 eV/Å, on 2 k-points and with a Gaussian smearing of 0.25 eV. Those runs had no spin. It passed by those of the host's hops that the potential, corrected by the case's DFT results, put about 0.3 eV or more under their route's top. Hops in which atoms pass from site to site in a ring round the cell were left out. Each relaxed hop was traced from end to end, in steps that move no atom by more than about 1 Å, so a short one may have no points but its ends and its top. No frequencies were calculated. Each energy is a single point on 12 k-points, with a search for lower electronic states, extrapolated from a smearing of 0.15 eV. There the program solves a few k-points and interpolates to the rest, and the search's trials take a coarser mesh. The other methods are such single points on r²SCAN's deciding structures, on 12 k-points, scaled to their own volume of Cu: PBEsol (480 eV, lengths × 0.9964) and RPBE (480 eV, lengths × 1.0269). Lengths, charges and moments are r²SCAN's. A route is a chain of hops that carries Ag on without end, at least partly along the named direction, and its migration barrier is its highest point over that defect's lowest form. A guest and its vacancy or extra atom travel together, within about half the cell's width, so routes on which they part are left out. Each activation energy counts from the lowest state in its own cell, so where the interface binds the mover it can have a higher one than the crystal and still carry more. An activation energy adds the cost of forming that defect from the lowest state of Ag in the same cell, with the host's atoms taken from or given to the perfect crystal.", "known_errors": "In random cases without a gap, a second search, twice as hard and on another potential, changed the easiest direction's value by 0.03 eV on average (2% of the mean value), and by over 0.1 eV in 4 of 32, and the other direction's by 0.02 eV on average (1% of the mean value), and by over 0.1 eV in 3 of 32. In tests, mostly of metals' grain boundaries, a new search in a cell of about twice the area changed the easiest direction's value by 0.15 eV on average (8% of the mean value), and by over 0.1 eV in 7 of 12, and the other direction's by 0.13 eV on average (6% of the mean value), and by over 0.1 eV in 3 of 11. One ordered boundary or interface at 0 K isn't a real one, which is more disordered and has many routes.", "lab_check": "This sort missed its lab check, of activation energies along wires' interfaces. Differences between liners or caps were off by 0.39 eV, or 128% of their measured size. Real liners and caps are often amorphous, and ours are crystals.", "clean_interface": {"method": "r²SCAN", "surface_cells_of_wire_and_partner": [13, 9], "angle_between_their_shortest_lattice_vectors_deg": 13.9, "wire_strain_percent": 0, "partner_principal_strains_percent": [-1.2, -1.2], "wire_thickness_A": 14.7, "partner_thickness_A": 9.8, "wire_atoms_in_a_full_layer": 13, "wire_atoms_added_at_the_interface": 0, "wires_outer_layers": [{"atoms": 13, "spacing_from_the_partners_first_layer_A": 2.23}], "pairs_across_the_interface": {"Cu-N": {"shortest_A": 3.5}, "Cu-Ta": {"shortest_A": 2.48, "within_3.62_A": {"pairs_per_nm2": 51.4, "mean_A": 2.85}}}, "work_of_separation_J_m2": 3.96, "work_of_parting_one_layer_within_the_wire_J_m2": 2.92, "found_by": "learned potentials' searches over translations and the number of the wire's atoms, with the lowest forms relaxed in r²SCAN. The orientation and termination were chosen, and the interface was kept sharp."}, "doubts": ["This cell has three times the area of our usual one for this interface, in which a defect can join its own image, so other movers' values in that one aren't strictly comparable."], "in_the_perfect_crystal": [{"defect": "Ag on a site", "searched": {"PET-MAD": {"starts": 5, "forms": 1}, "r²SCAN": {"forms": 1}}, "forms": [{"form": "A", "Ag": {"neighbours_A": {"Cu": [2.59, 2.59, 2.59, 2.59, 2.59, 2.59, 2.59, 2.59, 2.59, 2.59, 2.59, 2.6]}, "next_atom_beyond_those_A": 3.57, "Voronoi_volume_A3": 12.3, "from_the_nearest_Cu_site_A": 0.0, "Bader_charge_e": -0.17}, "over_the_lowest_form_eV": {"r²SCAN": 0.0}}], "lowest_form_over_the_lowest_state_of_Ag_here_eV": {"r²SCAN": 0.0, "PBEsol": 0.0, "RPBE": 0.0}}, {"defect": "Ag in place of Cu, with one Cu vacancy", "searched": {"PET-MAD": {"starts": 20, "forms": 6, "paths": 13}, "r²SCAN": {"forms": 2, "paths": 2, "further_tops_looked_at": 1}}, "forms": [{"form": "A", "Ag": {"neighbours_A": {"Cu": [2.55, 2.55, 2.55, 2.55, 2.59, 2.59, 2.63, 2.64, 2.64, 2.64, 2.69]}, "next_atom_beyond_those_A": 3.43, "Voronoi_volume_A3": 13.5, "from_the_nearest_Cu_site_A": 0.14, "Bader_charge_e": -0.15}, "emptiest_Cu_site_before_it_was_emptied": {"neighbours_A": {"Cu": [2.53, 2.53, 2.53, 2.53, 2.53, 2.53, 2.53, 2.53, 2.53, 2.53, 2.53, 2.53]}, "next_atom_beyond_those_A": 3.58, "Voronoi_volume_A3": 11.4}, "nearest_atom_to_that_site_now_A": 2.38, "Ag_to_that_A": 2.38, "over_the_lowest_form_eV": {"r²SCAN": 0.0}}, {"form": "B", "Ag": {"neighbours_A": {"Cu": [2.58, 2.59, 2.59, 2.59, 2.59, 2.59, 2.6, 2.6, 2.6, 2.6, 2.6, 2.6]}, "next_atom_beyond_those_A": 3.56, "Voronoi_volume_A3": 12.3, "from_the_nearest_Cu_site_A": 0.02, "Bader_charge_e": -0.17}, "emptiest_Cu_site_before_it_was_emptied": {"neighbours_A": {"Cu": [2.53, 2.53, 2.53, 2.53, 2.53, 2.53, 2.53, 2.53, 2.53, 2.53, 2.53, 2.53]}, "next_atom_beyond_those_A": 3.58, "Voronoi_volume_A3": 11.4}, "nearest_atom_to_that_site_now_A": 2.45, "Ag_to_that_A": 4.36, "over_the_lowest_form_eV": {"r²SCAN": 0.15}}], "lowest_form_over_the_lowest_state_of_Ag_here_eV": {"r²SCAN": 1.0, "PBEsol": 1.11, "RPBE": 0.87}, "main_hops": [{"hop": 1, "between_forms": ["A", "A"], "atoms_that_move_A": [["Ag", 2.24]], "Ag_at_the_top": {"neighbours_A": {"Cu": [2.44, 2.44, 2.44, 2.44, 2.77, 2.77, 2.77, 2.77]}, "next_atom_beyond_those_A": 3.3, "Voronoi_volume_A3": 15.3, "Bader_charge_e": -0.05}, "top_over_its_two_ends_eV": {"r²SCAN": [0.63, 0.63]}, "top_over_the_lowest_form_eV": {"r²SCAN": 0.63}}, {"hop": 2, "between_forms": ["A", "B"], "atoms_that_move_A": [["Cu", 2.43]], "Cu_at_the_top": {"neighbours_A": {"Cu": [2.34, 2.34, 2.34, 2.34]}, "next_atom_beyond_those_A": 2.72, "Voronoi_volume_A3": 14.4, "Bader_charge_e": 0.08}, "top_over_its_two_ends_eV": {"r²SCAN": [0.8, 0.65]}, "top_over_the_lowest_form_eV": {"r²SCAN": 0.8}}], "lowest_route_in_any_direction": {"hops_in_a_repeat": 7, "repeat_A": 2.53, "highest_hop": 2, "migration_barrier_eV": {"r²SCAN": 0.8, "PBEsol": 0.81, "RPBE": 0.69}}}, {"defect": "Ag as an interstitial, or on a site beside an interstitial Cu atom", "not_calculated": "The learned potential put this defect's forms, and any routes that it found, over 1 eV above another's."}], "at_the_interface": [{"defect": "Ag on a site", "searched": {"PET-MAD": {"starts": 26, "forms": 10}, "r²SCAN": {"forms": 6}}, "forms": [{"form": "A", "Ag": {"height_A": -3.13, "neighbours_A": {"Cu": [2.6, 2.6, 2.6, 2.62, 2.62, 2.62, 2.62, 2.63, 2.63, 2.63, 2.63, 2.63]}, "next_atom_beyond_those_A": 3.51, "Voronoi_volume_A3": 12.7, "from_the_nearest_Cu_site_A": 0.01, "Bader_charge_e": -0.18}, "over_the_lowest_form_eV": {"r²SCAN": 0.0}}, {"form": "B", "Ag": {"height_A": -3.12, "neighbours_A": {"Cu": [2.53, 2.57, 2.58, 2.59, 2.61, 2.62, 2.63, 2.63, 2.64, 2.65, 2.67, 2.73]}, "next_atom_beyond_those_A": 3.15, "Voronoi_volume_A3": 12.7, "from_the_nearest_Cu_site_A": 0.04, "Bader_charge_e": -0.17}, "over_the_lowest_form_eV": {"r²SCAN": 0.03}}], "lowest_form_over_the_lowest_state_of_Ag_here_eV": {"r²SCAN": 0.0, "PBEsol": 0.0, "RPBE": 0.0}}, {"defect": "Ag in place of Cu, with one Cu vacancy", "searched": {"PET-MAD": {"starts": 270, "forms": 225, "paths": 408}, "r²SCAN": {"forms": 35, "paths": 25, "further_tops_looked_at": 14}}, "forms": [{"form": "A", "Ag": {"height_A": -3.09, "neighbours_A": {"Cu": [2.54, 2.55, 2.57, 2.61, 2.61, 2.62, 2.62, 2.63, 2.63, 2.68, 2.7, 2.8, 3.08]}, "next_atom_beyond_those_A": 3.52, "Voronoi_volume_A3": 12.8, "from_the_nearest_Cu_site_A": 0.09, "Bader_charge_e": -0.16}, "emptiest_Cu_site_before_it_was_emptied": {"height_A": -1.46, "neighbours_A": {"Cu": [2.38, 2.38, 2.38, 2.46, 2.46, 2.46, 2.48, 2.48, 2.48], "Ta": [2.48]}, "next_atom_beyond_those_A": 3.43, "Voronoi_volume_A3": 11.2}, "nearest_atom_to_that_site_now_A": 2.16, "Ag_to_that_A": 4.08, "over_the_lowest_form_eV": {"r²SCAN": 0.0}}, {"form": "B", "Ag": {"height_A": -3.16, "neighbours_A": {"Cu": [2.48, 2.54, 2.57, 2.6, 2.61, 2.64, 2.64, 2.66, 2.66, 2.66, 2.74, 2.8]}, "next_atom_beyond_those_A": 3.33, "Voronoi_volume_A3": 12.8, "from_the_nearest_Cu_site_A": 0.06, "Bader_charge_e": -0.16}, "emptiest_Cu_site_before_it_was_emptied": {"height_A": -1.46, "neighbours_A": {"Cu": [2.38, 2.38, 2.38, 2.46, 2.46, 2.46, 2.48, 2.48, 2.48], "Ta": [2.48]}, "next_atom_beyond_those_A": 3.43, "Voronoi_volume_A3": 11.2}, "nearest_atom_to_that_site_now_A": 2.2, "Ag_to_that_A": 6.49, "over_the_lowest_form_eV": {"r²SCAN": 0.01}}, {"form": "C", "Ag": {"height_A": -3.12, "neighbours_A": {"Cu": [2.53, 2.57, 2.58, 2.59, 2.61, 2.62, 2.63, 2.63, 2.64, 2.65, 2.66, 2.71]}, "next_atom_beyond_those_A": 3.17, "Voronoi_volume_A3": 12.6, "from_the_nearest_Cu_site_A": 0.05, "Bader_charge_e": -0.17}, "emptiest_Cu_site_before_it_was_emptied": {"height_A": -1.46, "neighbours_A": {"Cu": [2.38, 2.38, 2.38, 2.46, 2.46, 2.46, 2.48, 2.48, 2.48], "Ta": [2.48]}, "next_atom_beyond_those_A": 3.43, "Voronoi_volume_A3": 11.2}, "nearest_atom_to_that_site_now_A": 2.23, "Ag_to_that_A": 5.61, "over_the_lowest_form_eV": {"r²SCAN": 0.05}}, {"form": "D", "Ag": {"height_A": -3.11, "neighbours_A": {"Cu": [2.49, 2.58, 2.58, 2.6, 2.61, 2.63, 2.67, 2.68, 2.69, 2.71, 2.74, 2.99]}, "next_atom_beyond_those_A": 3.5, "Voronoi_volume_A3": 13.9, "from_the_nearest_Cu_site_A": 0.17, "Bader_charge_e": -0.15}, "emptiest_Cu_site_before_it_was_emptied": {"height_A": -3.21, "neighbours_A": {"Cu": [2.47, 2.48, 2.48, 2.5, 2.52, 2.52, 2.53, 2.54, 2.54, 2.55, 2.6, 2.65]}, "next_atom_beyond_those_A": 3.54, "Voronoi_volume_A3": 11.4}, "nearest_atom_to_that_site_now_A": 2.34, "Ag_to_that_A": 2.34, "over_the_lowest_form_eV": {"r²SCAN": 0.73}}, {"form": "E", "Ag": {"height_A": -3.18, "neighbours_A": {"Cu": [2.51, 2.54, 2.58, 2.59, 2.59, 2.6, 2.6, 2.62, 2.64, 2.67, 2.76]}, "next_atom_beyond_those_A": 3.41, "Voronoi_volume_A3": 13.7, "from_the_nearest_Cu_site_A": 0.17, "Bader_charge_e": -0.16}, "emptiest_Cu_site_before_it_was_emptied": {"height_A": -3.15, "neighbours_A": {"Cu": [2.44, 2.5, 2.51, 2.51, 2.53, 2.54, 2.57, 2.58, 2.58, 2.6, 2.6, 2.67]}, "next_atom_beyond_those_A": 3.21, "Voronoi_volume_A3": 11.7}, "nearest_atom_to_that_site_now_A": 2.34, "Ag_to_that_A": 2.34, "over_the_lowest_form_eV": {"r²SCAN": 0.97}}], "lowest_form_over_the_lowest_state_of_Ag_here_eV": {"r²SCAN": 0.2, "PBEsol": 0.3}, "main_hops": [{"hop": 1, "between_forms": ["one that isn't listed", "one that isn't listed"], "atoms_that_move_A": [["Cu", 2.88]], "Cu_at_the_top": {"height_A": -1.17, "neighbours_A": {"Cu": [2.32, 2.34, 2.66, 2.83, 2.85], "Ag": [2.43], "Ta": [2.48]}, "next_atom_beyond_those_A": 2.97, "Voronoi_volume_A3": 14.9, "Bader_charge_e": -0.17}, "top_over_the_lowest_form_eV": {"r²SCAN": 1.34}}, {"hop": 2, "between_forms": ["E", "one that isn't listed"], "atoms_that_move_A": [["Cu", 2.38]], "Cu_at_the_top": {"height_A": -3.17, "neighbours_A": {"Cu": [2.3, 2.43, 2.43, 2.62, 2.65, 2.67, 2.7], "Ag": [2.46]}, "next_atom_beyond_those_A": 3.15, "Voronoi_volume_A3": 14.5, "Bader_charge_e": 0.08}, "top_over_the_lowest_form_eV": {"r²SCAN": 1.39}}, {"hop": 3, "between_forms": ["one that isn't listed", "one that isn't listed"], "atoms_that_move_A": [["Cu", 2.35]], "Cu_at_the_top": {"height_A": -2.38, "neighbours_A": {"Cu": [2.34, 2.37, 2.4, 2.45, 2.52, 2.79, 2.89], "Ag": [2.61]}, "next_atom_beyond_those_A": 2.95, "Voronoi_volume_A3": 13.9, "Bader_charge_e": 0.08}, "top_over_the_lowest_form_eV": {"r²SCAN": 1.41}}, {"hop": 4, "between_forms": ["E", "D"], "atoms_that_move_A": [["Ag", 2.17]], "Ag_at_the_top": {"height_A": -3.15, "neighbours_A": {"Cu": [2.42, 2.43, 2.48, 2.49, 2.62, 2.77, 2.82]}, "next_atom_beyond_those_A": 3.12, "Voronoi_volume_A3": 15.4, "Bader_charge_e": -0.07}, "top_over_its_two_ends_eV": {"r²SCAN": [0.48, 0.72]}, "top_over_the_lowest_form_eV": {"r²SCAN": 1.44}}], "lowest_route_along_[-101]": {"hops_in_a_repeat": 34, "repeat_A": {"[-101]": 6.32, "[1-21]": 6.57}, "highest_hop": 4, "migration_barrier_eV": {"r²SCAN": 1.44, "PBEsol": 1.48, "RPBE": 1.13}}, "lowest_route_along_[1-21]": {"hops_in_a_repeat": 34, "repeat_A": {"[-101]": 6.32, "[1-21]": 6.57}, "highest_hop": 4, "migration_barrier_eV": {"r²SCAN": 1.44, "PBEsol": 1.48, "RPBE": 1.13}}}, {"defect": "Ag as an interstitial, or on a site beside an interstitial Cu atom", "not_calculated": "The learned potential put this defect's forms, and any routes that it found, over 1 eV above another's."}], "result": {"in the perfect crystal": {"carried_in_r²SCAN_by": "Ag in place of Cu, with one Cu vacancy", "activation_energy_eV": {"r²SCAN": 1.8, "PBEsol": 1.92, "RPBE": 1.56}}, "along [-101]": {"carried_in_r²SCAN_by": "Ag in place of Cu, with one Cu vacancy", "activation_energy_eV": {"r²SCAN": 1.65, "PBEsol": 1.78, "RPBE": 1.45}}, "along [1-21]": {"carried_in_r²SCAN_by": "Ag in place of Cu, with one Cu vacancy", "activation_energy_eV": {"r²SCAN": 1.65, "PBEsol": 1.78, "RPBE": 1.45}}, "segregation_energy_eV_negative_if_bound": {"r²SCAN": -0.16, "PBEsol": -0.17}, "easiest_top_over_the_lowest_state_in_the_perfect_crystal_eV": {"r²SCAN": 1.49, "PBEsol": 1.61, "RPBE": 1.22}, "easiest_direction_less_the_perfect_crystal_eV": {"r²SCAN": -0.15, "PBEsol": -0.14, "RPBE": -0.11}, "with_the_segregation_energy_counted": {"about": "That difference plus the segregation energy is the change in the activation energy of the flux of Ag, while it's dilute and in equilibrium with the perfect crystal. A strongly bound one soon fills its sites, and then gains less.", "easiest_direction_less_the_perfect_crystal_eV": {"r²SCAN": -0.31, "PBEsol": -0.31, "RPBE": -0.34}, "agreement": "The methods agree on the sign. In r²SCAN, PBEsol and RPBE that flux has a lower activation energy along the interface. They span 0.03 eV, or 9% of the largest."}, "log10_rates": {"about": "The common logarithm of (kT/h) exp(−E/kT), per second, with that activation energy as E. The prefactor is assumed, and entropies and correlation are left out, so it may be off by a few powers of ten.", "at_100_C": {"easiest direction": {"r²SCAN": -9.4, "PBEsol": -11.2, "RPBE": -6.7, "spread": 4.5}, "perfect crystal": {"r²SCAN": -11.4, "PBEsol": -13.0, "RPBE": -8.2, "spread": 4.8}}, "at_400_C": {"easiest direction": {"r²SCAN": 0.8, "PBEsol": -0.2, "RPBE": 2.3, "spread": 2.5}, "perfect crystal": {"r²SCAN": -0.3, "PBEsol": -1.2, "RPBE": 1.5, "spread": 2.7}}}}, "structures": {"of": "Ag in place of Cu, with one Cu vacancy, at the interface, relaxed in r²SCAN", "cell_A": [[11.3773, 10.9478, 0.0], [-15.1698, 4.3791, 0.0], [0.0, 0.0, 24.4581]], "interface_at_z_A": 12.23, "symbols": "N N N N N N N N N Ta Ta Ta Ta Ta Ta Ta Ta Ta N N N N N N N N N Ta Ta Ta Ta Ta Ta Ta Ta Ta N N N N N N N N N Ta Ta Ta Ta Ta Ta Ta Ta Ta Cu Cu Cu Cu Cu Cu Cu Cu Cu Cu Cu Cu Cu Cu Cu Cu Cu Cu Cu Cu Cu Cu Cu Cu Cu Cu Cu Cu Cu Cu Cu Cu Cu Cu Cu Cu Cu Cu Cu Ta Ta Ta Ta Ta Ta Ta Ta Ta N N N N N N N N N Ta Ta Ta Ta Ta Ta Ta Ta Ta Ta Ta Ta Ta Ta Ta Ta Ta Ta Ta Ta Ta Ta Ta Ta Ta Ta Ta N N N N N N N N N Ta Ta Ta Ta Ta Ta Ta Ta Ta Ta Ta Ta Ta Ta Ta Ta Ta Ta Ta Ta Ta Ta Ta Ta Ta Ta Ta N N N N N N N N N Ta Ta Ta Ta Ta Ta Ta Ta Ta Ta Ta Ta Ta Ta Ta Ta Ta Ta Cu Cu Cu Cu Cu Cu Cu Cu Cu Cu Cu Cu Cu Cu Cu Cu Cu Cu Cu Cu Cu Cu Cu Cu Cu Cu Cu Cu Cu Cu Cu Cu Cu Cu Cu Cu Cu Cu Cu Cu Cu Cu Cu Cu Cu Cu Cu Cu Cu Cu Cu Cu Cu Cu Cu Cu Cu Cu Cu Cu Cu Cu Cu Cu Cu Cu Cu Cu Cu Cu Cu Cu Cu Cu Cu Cu Cu Cu Cu Cu Cu Cu Cu Cu Cu Cu Cu Cu Cu Cu Cu Cu Cu Cu Cu Cu Cu Cu Cu Cu Cu Cu Cu Cu Cu Cu Cu Cu Cu Cu Cu Cu Cu Cu Cu Cu Cu Cu Cu Cu Cu Cu Cu Cu Cu Cu Cu Cu Cu Cu Cu Cu Cu Cu Cu Cu Cu Cu Cu Cu Cu Cu Cu Cu Cu Cu Cu Cu Cu Cu Cu Cu Cu Cu Cu Cu Cu Cu Cu Cu Cu Cu Cu Cu Cu Cu Cu Cu Cu Cu Cu Cu Cu Cu Cu Cu Cu Cu Cu Cu Cu Cu Cu Cu Cu Cu Cu Cu Cu Cu Cu Cu Cu Cu Cu Cu Cu Cu Cu Cu Cu Cu Cu Cu Cu Cu Cu Cu Cu Cu Cu Cu Cu Cu Cu Cu Cu Cu Cu Cu Cu Cu Cu Cu Cu Cu Cu Cu Cu Cu Cu Cu Ag", "lowest_form_A": [[1.26, 7.54, 19.55], [5.49, 3.16, 19.59], [-1.69, 6.8, 19.56], [3.37, 5.35, 19.55], [2.53, 2.43, 19.56], [-4.65, 6.08, 19.56], [0.41, 4.61, 19.55], [-0.44, 1.72, 19.59], [-2.54, 3.87, 19.59], [0.0, 6.32, 20.85], [4.21, 1.93, 20.85], [-2.97, 5.6, 20.85], [2.1, 4.14, 20.85], [1.27, 1.22, 20.85], [2.94, 7.04, 20.85], [-0.84, 3.46, 20.9], [7.21, 2.64, 20.9], [5.0, 4.84, 20.9], [-5.07, 14.11, 19.55], [-0.83, 9.73, 19.59], [-8.01, 13.37, 19.56], [-2.95, 11.92, 19.55], [-3.79, 9.0, 19.56], [-10.97, 12.65, 19.56], [-5.91, 11.18, 19.55], [-6.76, 8.29, 19.59], [-8.87, 10.44, 19.59], [-6.32, 12.89, 20.85], [-2.11, 8.5, 20.85], [-9.29, 12.17, 20.85], [-4.23, 10.71, 20.85], [-5.05, 7.79, 20.85], [-3.38, 13.61, 20.85], [-7.16, 10.03, 20.9], [0.88, 9.21, 20.9], [-1.32, 11.41, 20.9], [3.78, 16.3, 19.55], [8.02, 11.92, 19.59], [0.84, 15.56, 19.56], [5.9, 14.11, 19.55], [5.06, 11.19, 19.56], [-2.12, 14.84, 19.56], [2.94, 13.37, 19.55], [2.09, 10.48, 19.59], [-0.02, 12.63, 19.59], [2.53, 15.08, 20.85], [6.74, 10.69, 20.85], [-0.44, 14.36, 20.85], [4.62, 12.9, 20.85], [3.8, 9.98, 20.85], [5.47, 15.8, 20.85], [1.68, 12.22, 20.9], [9.73, 11.4, 20.9], [7.53, 13.6, 20.9], [5.65, 5.27, 23.28], [-4.49, 5.15, 23.07], [0.28, 0.52, 23.12], [-0.79, 2.68, 23.28], [-1.87, 5.09, 23.12], [-3.38, 7.3, 23.03], [1.64, 2.77, 23.07], [0.53, 4.94, 23.03], [-0.96, 7.4, 23.07], [4.1, 3.13, 23.12], [3.03, 5.29, 23.03], [1.48, 7.28, 23.03], [6.5, 2.99, 23.28], [-0.67, 11.84, 23.28], [-10.81, 11.72, 23.07], [-6.04, 7.09, 23.12], [-7.12, 9.25, 23.28], [-8.19, 11.66, 23.12], [-9.7, 13.86, 23.03], [-4.68, 9.33, 23.07], [-5.79, 11.51, 23.03], [-7.28, 13.97, 23.07], [-2.22, 9.7, 23.12], [-3.29, 11.86, 23.03], [-4.84, 13.85, 23.03], [0.18, 9.56, 23.28], [8.18, 14.03, 23.28], [-1.96, 13.91, 23.07], [2.81, 9.28, 23.12], [1.73, 11.44, 23.28], [0.66, 13.85, 23.12], [-0.85, 16.05, 23.03], [4.17, 11.52, 23.07], [3.06, 13.7, 23.03], [1.57, 16.16, 23.07], [6.62, 11.89, 23.12], [5.56, 14.05, 23.03], [4.01, 16.04, 23.03], [9.03, 11.75, 23.28], [5.92, 1.47, 13.33], [3.77, 3.66, 13.35], [-3.37, 7.29, 13.25], [1.7, 5.84, 13.41], [0.83, 2.93, 13.33], [2.52, 8.72, 13.35], [-1.23, 5.11, 13.35], [6.74, 4.37, 13.38], [4.64, 6.52, 13.36], [1.26, 7.54, 14.68], [5.47, 3.15, 14.64], [-1.7, 6.82, 14.63], [3.38, 5.35, 14.68], [2.53, 2.39, 14.6], [-4.62, 6.09, 14.63], [0.43, 4.61, 14.68], [-0.4, 1.69, 14.64], [-2.52, 3.9, 14.65], [-0.0, 6.32, 15.94], [4.21, 1.94, 15.91], [-2.94, 5.6, 15.92], [2.11, 4.12, 15.93], [1.28, 1.21, 15.91], [2.96, 7.05, 15.94], [-0.84, 3.4, 15.93], [7.17, 2.67, 15.93], [5.06, 4.86, 15.94], [5.89, 1.46, 18.28], [3.79, 3.64, 18.29], [-3.38, 7.3, 18.28], [1.68, 5.83, 18.28], [0.83, 2.91, 18.29], [8.85, 2.19, 18.29], [-1.27, 5.1, 18.29], [6.74, 4.38, 18.31], [4.64, 6.56, 18.29], [-0.39, 8.04, 13.36], [-2.55, 10.25, 13.34], [-9.69, 13.86, 13.26], [-4.63, 12.41, 13.4], [-5.5, 9.5, 13.36], [-3.79, 15.29, 13.34], [-7.54, 11.68, 13.35], [0.42, 10.95, 13.39], [-1.68, 13.12, 13.32], [-5.05, 14.11, 14.68], [-0.86, 9.73, 14.65], [-8.02, 13.39, 14.63], [-2.94, 11.92, 14.67], [-3.79, 8.98, 14.62], [-10.94, 12.65, 14.63], [-5.9, 11.18, 14.68], [-6.73, 8.25, 14.65], [-8.83, 10.47, 14.65], [-6.32, 12.89, 15.93], [-2.11, 8.51, 15.91], [-9.26, 12.16, 15.92], [-4.21, 10.7, 15.93], [-5.05, 7.78, 15.91], [-3.36, 13.63, 15.93], [-7.16, 9.97, 15.94], [0.84, 9.24, 15.94], [-1.26, 11.43, 15.93], [-0.43, 8.03, 18.29], [-2.53, 10.21, 18.29], [-9.7, 13.86, 18.28], [-4.64, 12.4, 18.28], [-5.49, 9.48, 18.28], [2.52, 8.76, 18.29], [-7.6, 11.67, 18.29], [0.42, 10.94, 18.31], [-1.68, 13.13, 18.29], [8.46, 10.23, 13.36], [6.29, 12.43, 13.35], [-0.84, 16.05, 13.13], [4.21, 14.59, 13.4], [3.34, 11.69, 13.36], [5.04, 17.47, 13.34], [1.29, 13.88, 13.35], [9.27, 13.12, 13.4], [7.16, 15.29, 13.36], [3.79, 16.3, 14.68], [7.99, 11.92, 14.66], [0.81, 15.58, 14.6], [5.9, 14.11, 14.68], [5.06, 11.17, 14.63], [-2.07, 14.86, 14.59], [2.95, 13.37, 14.68], [2.11, 10.44, 14.65], [0.0, 12.66, 14.64], [2.52, 15.08, 15.93], [6.74, 10.7, 15.92], [-0.42, 14.36, 15.9], [4.64, 12.88, 15.94], [3.8, 9.97, 15.92], [5.48, 15.81, 15.94], [1.68, 12.16, 15.93], [9.7, 11.43, 15.94], [7.59, 13.62, 15.94], [8.42, 10.22, 18.29], [6.32, 12.4, 18.29], [-0.85, 16.05, 18.28], [4.21, 14.59, 18.28], [3.36, 11.67, 18.29], [11.37, 10.95, 18.29], [1.25, 13.86, 18.28], [9.26, 13.13, 18.31], [7.16, 15.32, 18.29], [6.73, 4.37, 0.89], [-3.35, 4.44, 0.81], [-4.64, 6.58, 0.72], [0.46, 2.13, 0.82], [-0.8, 4.32, 0.76], [-2.12, 6.56, 0.72], [2.96, 2.18, 0.73], [1.74, 4.36, 0.69], [0.38, 6.52, 0.68], [5.41, 2.17, 0.82], [4.23, 4.43, 0.76], [2.93, 6.62, 0.68], [7.94, 2.17, 0.76], [-0.83, 1.44, 2.86], [-2.1, 3.65, 2.85], [-3.38, 5.85, 2.83], [1.7, 1.45, 2.85], [0.44, 3.65, 2.82], [-0.85, 5.83, 2.8], [4.2, 1.44, 2.86], [2.95, 3.64, 2.81], [1.68, 5.84, 2.77], [0.41, 8.01, 2.82], [5.46, 3.63, 2.87], [4.2, 5.84, 2.82], [2.94, 8.03, 2.8], [-2.1, 5.1, 4.88], [-3.38, 7.29, 4.88], [1.69, 2.91, 4.91], [0.43, 5.11, 4.88], [-0.83, 7.29, 4.88], [4.2, 2.91, 4.92], [2.95, 5.11, 4.88], [1.69, 7.29, 4.89], [6.73, 2.9, 4.91], [5.47, 5.1, 4.89], [-4.64, 5.09, 4.89], [0.43, 0.7, 4.9], [-0.83, 2.91, 4.89], [-0.84, 4.35, 6.94], [-2.1, 6.55, 6.91], [2.95, 2.19, 7.0], [1.72, 4.39, 6.96], [0.42, 6.55, 6.99], [5.47, 2.18, 6.99], [4.23, 4.39, 6.97], [2.95, 6.57, 6.98], [7.97, 2.18, 6.97], [6.74, 4.37, 6.95], [-3.37, 4.35, 6.93], [-4.66, 6.56, 6.92], [0.43, 2.13, 6.94], [-0.9, 5.76, 9.01], [4.22, 1.41, 9.06], [3.11, 3.66, 9.07], [1.72, 5.88, 9.1], [0.38, 8.0, 9.09], [5.54, 3.64, 9.04], [4.23, 5.89, 9.09], [2.89, 8.1, 9.03], [-0.89, 1.39, 9.03], [-2.17, 3.61, 9.04], [-3.43, 5.81, 8.91], [1.77, 1.35, 9.07], [2.25, 2.78, 11.18], [0.54, 4.94, 11.27], [-0.95, 6.88, 11.14], [4.63, 2.65, 11.14], [3.03, 5.17, 11.2], [1.54, 7.27, 11.21], [7.0, 2.96, 11.17], [5.42, 5.0, 11.17], [-4.95, 5.41, 11.15], [0.44, 1.2, 11.13], [-1.03, 3.1, 11.23], [-2.55, 5.01, 11.12], [-3.37, 7.3, 10.77], [0.42, 10.95, 0.89], [-9.68, 11.01, 0.81], [-10.96, 13.15, 0.72], [-5.86, 8.7, 0.81], [-7.13, 10.89, 0.76], [-8.44, 13.12, 0.72], [-3.37, 8.75, 0.72], [-4.59, 10.93, 0.68], [-5.94, 13.09, 0.68], [-0.92, 8.74, 0.81], [-2.09, 11.0, 0.76], [-3.39, 13.18, 0.69], [1.62, 8.74, 0.76], [-7.16, 8.01, 2.86], [-8.43, 10.22, 2.85], [-9.7, 12.42, 2.83], [-4.63, 8.02, 2.83], [-5.89, 10.21, 2.82], [-7.17, 12.4, 2.8], [-2.12, 8.01, 2.83], [-3.37, 10.21, 2.8], [-4.64, 12.4, 2.77], [-5.9, 14.57, 2.82], [-0.86, 10.21, 2.86], [-2.12, 12.41, 2.83], [-3.37, 14.59, 2.81], [-8.42, 11.67, 4.88], [-9.69, 13.86, 4.88], [-4.64, 9.48, 4.88], [-5.9, 11.67, 4.89], [-7.15, 13.86, 4.88], [-2.11, 9.48, 4.88], [-3.38, 11.66, 4.89], [-4.63, 13.84, 4.89], [0.43, 9.48, 4.89], [-0.84, 11.68, 4.9], [-10.96, 11.67, 4.88], [-5.91, 7.28, 4.89], [-7.17, 9.48, 4.89], [-7.15, 10.92, 6.96], [-8.41, 13.12, 6.92], [-3.36, 8.77, 6.92], [-4.63, 10.93, 6.99], [-5.9, 13.11, 6.99], [-0.82, 8.76, 6.93], [-2.09, 10.96, 6.96], [-3.37, 13.11, 6.99], [1.67, 8.75, 6.96], [0.43, 10.95, 6.95], [-9.68, 10.92, 6.93], [-10.97, 13.13, 6.92], [-5.92, 8.76, 6.93], [-5.84, 10.18, 9.09], [-7.18, 12.3, 9.03], [-2.06, 8.01, 8.9], [-3.26, 10.26, 9.03], [-4.62, 12.39, 9.1], [-5.95, 14.54, 9.09], [-0.8, 10.2, 9.02], [-2.07, 12.47, 9.1], [-3.43, 14.61, 9.04], [-7.16, 8.06, 9.02], [-8.44, 10.19, 9.03], [-9.73, 12.38, 8.9], [-4.63, 8.08, 8.9], [-4.21, 9.62, 11.14], [-5.8, 11.57, 11.2], [-7.26, 13.51, 11.12], [-1.79, 9.16, 11.11], [-3.26, 11.89, 11.21], [-4.74, 13.9, 11.2], [0.61, 9.46, 11.18], [-0.92, 11.46, 11.17], [-11.21, 11.92, 11.12], [-5.76, 7.74, 11.11], [-7.23, 9.66, 11.18], [-8.8, 11.59, 11.1], [-9.7, 13.85, 10.77], [9.27, 13.13, 0.89], [-0.83, 13.2, 0.82], [-2.11, 15.34, 0.73], [2.99, 10.9, 0.81], [1.72, 13.09, 0.77], [0.4, 15.32, 0.73], [5.49, 10.94, 0.72], [4.26, 13.12, 0.68], [2.9, 15.28, 0.69], [7.94, 10.93, 0.81], [6.76, 13.19, 0.76], [5.46, 15.37, 0.68], [10.47, 10.93, 0.76], [1.7, 10.21, 2.85], [0.42, 12.42, 2.86], [-0.85, 14.61, 2.85], [4.23, 10.21, 2.83], [2.96, 12.41, 2.82], [1.68, 14.59, 2.82], [6.73, 10.2, 2.83], [5.48, 12.4, 2.8], [4.21, 14.59, 2.78], [2.94, 16.76, 2.83], [7.99, 12.39, 2.85], [6.73, 14.6, 2.82], [5.47, 16.78, 2.8], [0.43, 13.87, 4.92], [-0.84, 16.05, 4.93], [4.22, 11.68, 4.88], [2.96, 13.87, 4.9], [1.69, 16.05, 4.92], [6.74, 11.67, 4.89], [5.48, 13.86, 4.89], [4.22, 16.04, 4.9], [9.28, 11.66, 4.89], [8.01, 13.85, 4.89], [-2.11, 13.85, 4.91], [2.95, 9.48, 4.88], [1.69, 11.68, 4.89], [1.71, 13.12, 6.98], [0.43, 15.32, 6.99], [5.49, 10.96, 6.92], [4.22, 13.14, 6.99], [2.96, 15.32, 7.0], [8.03, 10.95, 6.94], [6.76, 13.15, 6.97], [5.48, 15.32, 6.99], [10.52, 10.91, 6.96], [9.29, 13.12, 6.96], [-0.83, 13.13, 6.98], [-2.11, 15.29, 6.98], [2.94, 10.95, 6.93], [3.0, 12.37, 9.09], [1.68, 14.5, 9.06], [6.78, 10.18, 8.9], [5.57, 12.44, 9.03], [4.21, 14.6, 9.1], [2.88, 16.76, 9.11], [8.02, 12.38, 9.04], [6.73, 14.65, 9.1], [5.38, 16.85, 9.04], [1.68, 10.24, 9.03], [0.42, 12.37, 9.04], [-0.83, 14.58, 9.04], [4.22, 10.26, 8.9], [4.57, 11.75, 11.12], [2.98, 13.74, 11.2], [1.37, 15.64, 11.16], [6.99, 11.38, 11.1], [5.52, 14.0, 11.2], [3.98, 16.03, 11.21], [9.38, 11.67, 11.18], [7.88, 13.71, 11.19], [-2.28, 14.37, 11.15], [3.07, 9.83, 11.09], [1.63, 11.77, 11.17], [0.01, 13.66, 11.14], [0.5, 3.56, 9.14]], "top_of_the_easiest_route_A": [[1.26, 7.54, 19.55], [5.49, 3.16, 19.59], [-1.69, 6.8, 19.56], [3.37, 5.35, 19.55], [2.53, 2.43, 19.56], [-4.65, 6.08, 19.56], [0.41, 4.61, 19.55], [-0.44, 1.72, 19.59], [-2.54, 3.87, 19.59], [0.0, 6.32, 20.85], [4.21, 1.93, 20.85], [-2.97, 5.6, 20.85], [2.1, 4.14, 20.85], [1.27, 1.22, 20.85], [2.94, 7.04, 20.85], [-0.84, 3.46, 20.9], [7.21, 2.64, 20.9], [5.0, 4.84, 20.9], [-5.07, 14.11, 19.55], [-0.83, 9.73, 19.59], [-8.01, 13.37, 19.56], [-2.95, 11.92, 19.55], [-3.79, 9.0, 19.56], [-10.97, 12.65, 19.56], [-5.91, 11.18, 19.55], [-6.76, 8.29, 19.59], [-8.87, 10.44, 19.59], [-6.32, 12.89, 20.85], [-2.11, 8.5, 20.85], [-9.29, 12.17, 20.85], [-4.23, 10.71, 20.85], [-5.05, 7.79, 20.85], [-3.38, 13.61, 20.85], [-7.16, 10.03, 20.9], [0.88, 9.21, 20.9], [-1.32, 11.41, 20.9], [3.78, 16.3, 19.55], [8.02, 11.92, 19.59], [0.84, 15.56, 19.56], [5.9, 14.11, 19.55], [5.06, 11.19, 19.56], [-2.12, 14.84, 19.56], [2.94, 13.37, 19.55], [2.09, 10.48, 19.59], [-0.02, 12.63, 19.59], [2.53, 15.08, 20.85], [6.74, 10.69, 20.85], [-0.44, 14.36, 20.85], [4.62, 12.9, 20.85], [3.8, 9.98, 20.85], [5.47, 15.8, 20.85], [1.68, 12.22, 20.9], [9.73, 11.4, 20.9], [7.53, 13.6, 20.9], [5.65, 5.27, 23.28], [-4.49, 5.15, 23.07], [0.28, 0.52, 23.12], [-0.79, 2.68, 23.28], [-1.87, 5.09, 23.12], [-3.38, 7.3, 23.03], [1.64, 2.77, 23.07], [0.53, 4.94, 23.03], [-0.96, 7.4, 23.07], [4.1, 3.13, 23.12], [3.03, 5.29, 23.03], [1.48, 7.28, 23.03], [6.5, 2.99, 23.28], [-0.67, 11.84, 23.28], [-10.81, 11.72, 23.07], [-6.04, 7.09, 23.12], [-7.12, 9.25, 23.28], [-8.19, 11.66, 23.12], [-9.7, 13.86, 23.03], [-4.68, 9.33, 23.07], [-5.79, 11.51, 23.03], [-7.28, 13.97, 23.07], [-2.22, 9.7, 23.12], [-3.29, 11.86, 23.03], [-4.84, 13.85, 23.03], [0.18, 9.56, 23.28], [8.18, 14.03, 23.28], [-1.96, 13.91, 23.07], [2.81, 9.28, 23.12], [1.73, 11.44, 23.28], [0.66, 13.85, 23.12], [-0.85, 16.05, 23.03], [4.17, 11.52, 23.07], [3.06, 13.7, 23.03], [1.57, 16.16, 23.07], [6.62, 11.89, 23.12], [5.56, 14.05, 23.03], [4.01, 16.04, 23.03], [9.03, 11.75, 23.28], [5.92, 1.47, 13.36], [3.77, 3.67, 13.35], [-3.37, 7.3, 13.26], [1.69, 5.83, 13.4], [0.81, 2.93, 13.35], [2.52, 8.72, 13.34], [-1.22, 5.11, 13.35], [6.73, 4.42, 13.42], [4.64, 6.53, 13.34], [1.27, 7.54, 14.68], [5.47, 3.16, 14.65], [-1.69, 6.82, 14.63], [3.38, 5.36, 14.68], [2.53, 2.42, 14.63], [-4.61, 6.08, 14.63], [0.43, 4.61, 14.68], [-0.41, 1.69, 14.65], [-2.51, 3.9, 14.65], [-0.0, 6.32, 15.93], [4.22, 1.94, 15.92], [-2.94, 5.6, 15.91], [2.11, 4.13, 15.94], [1.27, 1.21, 15.92], [2.96, 7.06, 15.94], [-0.84, 3.4, 15.94], [7.17, 2.68, 15.93], [5.06, 4.86, 15.94], [5.89, 1.46, 18.29], [3.79, 3.64, 18.29], [-3.38, 7.3, 18.28], [1.68, 5.84, 18.28], [0.83, 2.91, 18.28], [8.85, 2.19, 18.29], [-1.27, 5.1, 18.29], [6.74, 4.38, 18.31], [4.64, 6.57, 18.29], [-0.39, 8.05, 13.36], [-2.55, 10.24, 13.35], [-9.69, 13.87, 13.26], [-4.63, 12.41, 13.4], [-5.5, 9.51, 13.36], [-3.8, 15.29, 13.35], [-7.55, 11.7, 13.35], [0.42, 10.94, 13.38], [-1.68, 13.1, 13.35], [-5.06, 14.11, 14.68], [-0.85, 9.73, 14.65], [-8.02, 13.39, 14.63], [-2.94, 11.92, 14.68], [-3.79, 8.98, 14.63], [-10.94, 12.65, 14.62], [-5.9, 11.19, 14.69], [-6.73, 8.26, 14.65], [-8.84, 10.5, 14.67], [-6.32, 12.9, 15.94], [-2.1, 8.51, 15.92], [-9.27, 12.17, 15.92], [-4.21, 10.7, 15.94], [-5.05, 7.78, 15.92], [-3.36, 13.63, 15.94], [-7.16, 9.97, 15.94], [0.85, 9.24, 15.94], [-1.26, 11.43, 15.94], [-0.43, 8.03, 18.29], [-2.53, 10.21, 18.29], [-9.7, 13.87, 18.28], [-4.64, 12.4, 18.28], [-5.49, 9.48, 18.29], [2.52, 8.76, 18.29], [-7.6, 11.67, 18.29], [0.42, 10.94, 18.31], [-1.68, 13.13, 18.29], [8.46, 10.24, 13.35], [6.29, 12.43, 13.34], [-0.84, 16.05, 13.26], [4.21, 14.6, 13.38], [3.34, 11.69, 13.35], [5.06, 17.47, 13.36], [1.3, 13.87, 13.34], [9.27, 13.14, 13.38], [7.17, 15.29, 13.35], [3.79, 16.3, 14.68], [7.99, 11.92, 14.65], [0.83, 15.57, 14.63], [5.9, 14.11, 14.67], [5.06, 11.18, 14.63], [-2.09, 14.84, 14.63], [2.96, 13.38, 14.68], [2.12, 10.44, 14.65], [0.02, 12.66, 14.65], [2.53, 15.08, 15.93], [6.74, 10.7, 15.92], [-0.42, 14.35, 15.92], [4.64, 12.89, 15.93], [3.8, 9.97, 15.92], [5.48, 15.82, 15.93], [1.69, 12.16, 15.94], [9.69, 11.44, 15.94], [7.59, 13.62, 15.93], [8.42, 10.22, 18.29], [6.32, 12.4, 18.29], [-0.85, 16.05, 18.28], [4.21, 14.59, 18.28], [3.36, 11.67, 18.28], [11.37, 10.95, 18.29], [1.25, 13.86, 18.29], [9.26, 13.14, 18.31], [7.16, 15.32, 18.29], [6.74, 4.37, 0.88], [-3.36, 4.43, 0.81], [-4.64, 6.57, 0.72], [0.46, 2.13, 0.81], [-0.81, 4.32, 0.76], [-2.12, 6.55, 0.72], [2.95, 2.18, 0.71], [1.73, 4.36, 0.68], [0.38, 6.52, 0.68], [5.41, 2.17, 0.8], [4.23, 4.43, 0.76], [2.93, 6.61, 0.69], [7.94, 2.17, 0.76], [-0.84, 1.44, 2.85], [-2.11, 3.65, 2.85], [-3.38, 5.84, 2.83], [1.69, 1.44, 2.82], [0.43, 3.64, 2.82], [-0.85, 5.82, 2.8], [4.19, 1.43, 2.8], [2.94, 3.64, 2.78], [1.68, 5.83, 2.78], [0.42, 7.99, 2.82], [5.46, 3.63, 2.84], [4.2, 5.83, 2.83], [2.95, 8.02, 2.8], [-2.1, 5.09, 4.89], [-3.37, 7.28, 4.89], [1.67, 2.91, 4.88], [0.43, 5.1, 4.9], [-0.83, 7.28, 4.89], [4.18, 2.91, 4.83], [2.94, 5.09, 4.9], [1.7, 7.27, 4.89], [6.74, 2.9, 4.86], [5.48, 5.08, 4.9], [-4.65, 5.09, 4.89], [0.42, 0.71, 4.88], [-0.85, 2.91, 4.88], [-0.82, 4.34, 6.97], [-2.09, 6.53, 6.93], [2.93, 2.19, 6.9], [1.72, 4.35, 7.01], [0.44, 6.54, 7.0], [5.41, 2.12, 6.76], [4.25, 4.35, 6.98], [2.97, 6.54, 7.0], [7.96, 2.19, 6.97], [6.75, 4.32, 6.98], [-3.37, 4.35, 6.93], [-4.66, 6.55, 6.93], [0.4, 2.18, 6.93], [0.49, 3.6, 9.09], [-0.84, 5.71, 9.04], [4.12, 1.27, 8.84], [3.18, 3.62, 9.06], [1.72, 5.79, 9.11], [0.41, 7.97, 9.09], [4.24, 5.86, 9.09], [2.89, 8.07, 9.02], [-0.87, 1.48, 9.02], [-2.14, 3.61, 9.03], [-3.41, 5.8, 8.91], [1.66, 1.49, 8.9], [2.1, 2.99, 11.13], [0.53, 4.94, 11.21], [-0.93, 6.89, 11.14], [4.53, 2.58, 11.14], [3.06, 5.23, 11.21], [1.55, 7.28, 11.2], [7.06, 2.94, 11.37], [5.43, 4.86, 11.13], [-4.93, 5.38, 11.12], [0.52, 1.13, 11.1], [-0.94, 3.06, 11.16], [-2.51, 4.98, 11.11], [-3.32, 7.27, 10.78], [0.42, 10.93, 0.88], [-9.68, 11.0, 0.82], [-10.96, 13.14, 0.72], [-5.86, 8.7, 0.81], [-7.13, 10.89, 0.76], [-8.44, 13.12, 0.72], [-3.36, 8.74, 0.72], [-4.59, 10.93, 0.68], [-5.94, 13.09, 0.68], [-0.91, 8.73, 0.81], [-2.09, 11.0, 0.76], [-3.39, 13.18, 0.68], [1.62, 8.73, 0.76], [-7.15, 8.01, 2.85], [-8.43, 10.22, 2.86], [-9.7, 12.41, 2.84], [-4.62, 8.01, 2.83], [-5.89, 10.21, 2.82], [-7.17, 12.39, 2.81], [-2.12, 8.0, 2.83], [-3.37, 10.2, 2.8], [-4.64, 12.39, 2.78], [-5.91, 14.57, 2.82], [-0.86, 10.19, 2.85], [-2.12, 12.4, 2.82], [-3.38, 14.58, 2.8], [-8.42, 11.66, 4.89], [-9.69, 13.85, 4.89], [-4.63, 9.48, 4.88], [-5.9, 11.66, 4.9], [-7.15, 13.85, 4.89], [-2.1, 9.47, 4.88], [-3.38, 11.66, 4.89], [-4.63, 13.84, 4.89], [0.43, 9.46, 4.88], [-0.84, 11.65, 4.88], [-10.96, 11.65, 4.89], [-5.9, 7.28, 4.89], [-7.16, 9.47, 4.9], [-7.15, 10.9, 6.98], [-8.41, 13.1, 6.92], [-3.33, 8.76, 6.91], [-4.61, 10.94, 6.99], [-5.9, 13.11, 7.0], [-0.8, 8.74, 6.93], [-2.08, 10.94, 6.96], [-3.37, 13.12, 6.99], [1.69, 8.73, 6.96], [0.44, 10.92, 6.94], [-9.68, 10.89, 6.94], [-10.96, 13.12, 6.92], [-5.88, 8.76, 6.92], [-5.77, 10.25, 9.1], [-7.19, 12.28, 9.04], [-2.02, 7.98, 8.91], [-3.24, 10.24, 9.04], [-4.62, 12.43, 9.1], [-5.96, 14.56, 9.09], [-0.78, 10.18, 9.03], [-2.1, 12.42, 9.09], [-3.45, 14.66, 9.03], [-6.93, 8.2, 9.06], [-8.46, 10.11, 9.04], [-9.72, 12.34, 8.9], [-4.54, 8.08, 8.91], [-4.21, 9.57, 11.15], [-5.8, 11.54, 11.22], [-7.3, 13.46, 11.14], [-1.79, 9.18, 11.11], [-3.28, 11.82, 11.21], [-4.81, 13.87, 11.21], [0.61, 9.47, 11.17], [-0.92, 11.5, 11.17], [-11.22, 11.96, 11.13], [-5.71, 7.69, 11.14], [-7.21, 9.63, 11.19], [-8.82, 11.5, 11.1], [-9.68, 13.82, 10.77], [9.26, 13.13, 0.88], [-0.83, 13.19, 0.81], [-2.12, 15.33, 0.72], [2.99, 10.89, 0.81], [1.72, 13.07, 0.75], [0.4, 15.31, 0.71], [5.49, 10.93, 0.72], [4.26, 13.11, 0.68], [2.91, 15.28, 0.68], [7.94, 10.92, 0.81], [6.76, 13.19, 0.76], [5.46, 15.37, 0.68], [10.46, 10.93, 0.76], [1.7, 10.19, 2.85], [0.42, 12.4, 2.84], [-0.86, 14.6, 2.82], [4.23, 10.2, 2.83], [2.96, 12.4, 2.82], [1.68, 14.57, 2.78], [6.73, 10.19, 2.83], [5.48, 12.4, 2.8], [4.21, 14.58, 2.78], [2.94, 16.76, 2.8], [7.99, 12.39, 2.85], [6.72, 14.6, 2.82], [5.47, 16.78, 2.8], [0.42, 13.83, 4.86], [-0.85, 16.04, 4.87], [4.21, 11.67, 4.88], [2.95, 13.86, 4.89], [1.68, 16.0, 4.82], [6.74, 11.67, 4.88], [5.47, 13.86, 4.89], [4.21, 16.04, 4.9], [9.27, 11.66, 4.89], [8.0, 13.85, 4.88], [-2.11, 13.84, 4.88], [2.96, 9.46, 4.88], [1.69, 11.66, 4.88], [1.7, 13.1, 6.96], [0.42, 15.24, 6.87], [5.49, 10.96, 6.92], [4.21, 13.14, 6.99], [2.93, 15.33, 7.01], [8.02, 10.94, 6.93], [6.75, 13.15, 6.96], [5.46, 15.33, 7.0], [10.51, 10.93, 6.96], [9.26, 13.12, 6.95], [-0.84, 13.08, 6.92], [-2.13, 15.3, 6.92], [2.94, 10.94, 6.93], [3.0, 12.36, 9.08], [1.67, 14.48, 9.03], [6.78, 10.17, 8.9], [5.57, 12.43, 9.03], [4.19, 14.6, 9.09], [8.03, 12.39, 9.02], [6.72, 14.65, 9.08], [5.34, 16.86, 9.04], [1.69, 10.23, 9.02], [0.41, 12.35, 9.02], [-0.92, 14.51, 8.91], [4.23, 10.24, 8.9], [4.61, 11.73, 11.13], [3.03, 13.71, 11.19], [1.53, 15.64, 11.14], [7.04, 11.37, 11.1], [5.54, 13.99, 11.19], [4.01, 16.03, 11.15], [9.43, 11.68, 11.16], [7.91, 13.71, 11.17], [-2.39, 14.15, 11.14], [3.06, 9.86, 11.1], [1.6, 11.8, 11.16], [0.02, 13.72, 11.1], [-0.87, 16.03, 10.78], [6.14, 2.61, 9.08]]}, "run_times": ["search for forms and paths on the learned potential PET-MAD, 8 runs (107 to 435 atoms): 3 to 5,897 s each on 8 vCPUs (AMD EPYC).", "search for forms and paths on the learned potential PET-MAD, 2 runs (434 to 436 atoms): 3,569 to 16,111 s each on 60 vCPUs (Intel Xeon).", "force constants on the learned potential PET-MAD, from which DFT's optimiser starts, 46 runs (434 to 435 atoms): 61 to 190 s each on 32 vCPUs (AMD EPYC, Intel Xeon).", "r²SCAN relaxations of forms, paths and saddles in the DFT code, 50 runs (434 to 435 atoms): 61 to 294 s each on one H100.", "search for forms and paths on the learned potential PET-MAD, 9 runs (434 to 435 atoms): 2 to 971 s each on 32 vCPUs (AMD EPYC, Intel Xeon).", "r²SCAN single point, with a search for lower electronic states, in the DFT code, 14 runs (108 to 435 atoms): 42 to 349 s each on one H100.", "PBEsol stresses of the perfect crystal, for its lattice, in the DFT code (1 atoms): 4 s on 16 vCPUs (AMD EPYC).", "PBEsol single point, with a search for lower electronic states, in the DFT code, 11 runs (107 to 435 atoms): 24 to 94 s each on one H100.", "RPBE stresses of the perfect crystal, for its lattice, in the DFT code (1 atoms): 5 s on 16 vCPUs (AMD EPYC).", "RPBE single point, with a search for lower electronic states, in the DFT code, 11 runs (107 to 435 atoms): 23 to 124 s each on one H100.", "r²SCAN relaxations of forms, paths and saddles in the DFT code, 5 runs (107 to 108 atoms): 128 to 854 s each on 8 vCPUs (AMD EPYC, Intel Xeon).", "r²SCAN single point, with a search for lower electronic states, in the DFT code, 4 runs (107 atoms): 468 to 1,140 s each on 16 vCPUs (AMD EPYC, Intel Xeon)."]}